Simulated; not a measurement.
{"material": "Pm-3m SrTiO₃(110) on R-3m Sr₃V₂O₈(01-12)", "family": "junctions of semiconductors and insulators", "design": {"substrate": "Sr3V2O8", "film": "SrTiO3", "fit": 1}, "method": "One abrupt interface between two stoichiometric slabs in vacuum, at 0 K, with the film strained to the substrate. Indices are on the axes of each space group's standard setting. Each crystal was relaxed beforehand in r²SCAN+rVV10 in VASP. The learned potential PET-MAD ranked its faces and endings, and with D3 chose the arrangement, and but for magnetic metals and some other magnets set the film's thinning and inner displacements and each slab's far face, which DFT holds as they are. r²SCAN+rVV10 in our DFT code (PAW, 480 eV, dipole correction) relaxed up to 6 Å on each side of the interface, and the same atoms of each slab alone, for up to three pairs of endings. The values are those of the pair with the highest work of separation less the cost of its two cuts, which is the potential's less what the bare slabs gain in DFT. Band edges are those of the unstrained bulk crystals in HSE06, plus any spin–orbit shift from r²SCAN in VASP, lined up by the atoms' potentials in each slab's middle, and followed to the interface along any field there.", "check_against_measurements": {"summary": "The valence offsets were compared with published measurements on 103 pairs, whatever face was measured, and the conduction offsets on 40, many of them derived from measured gaps. They were 0.91 and 0.93 eV off (root mean square). Half of the valence offsets were within 0.38 eV, but 19 missed by over 1 eV, and the worst by 3.9 eV. Sorted afterwards, those with a face that is said to be made neutral by a partly filled plane, or with a warning of a field, did no better than predicting no change, and those with a gap of over 6 eV were about 1.2 eV off. The work and the dipole are unchecked. About a fifth of the library was added after this comparison: most of its magnets, ordered alloys and semimetals, every crystal of over 24 atoms, and those with Pr, Nd or a noble gas.", "properties": {"valence offset": {"bar": "missed, with a mean error in a change of 0.92 eV, against a bar of 0.35 and 1.76 for predicting no change", "least_change_taken_as_resolved": "0.95 eV"}, "conduction offset": {"bar": "missed, with a mean error in a change of 0.70 eV, against a bar of 0.35 and 1.42 for predicting no change", "least_change_taken_as_resolved": "0.95 eV"}}}, "known_limit": "Our DFT code often warns that a k-mesh, which is shifted off Γ, lacks the crystal's symmetry. For 107 bulk crystals with that warning, the HSE06 gaps were within 0.1 eV of VASP's. Its effect on the slabs is untested.", "warnings": ["Nothing tests how far the two crystals would react in time, or whether this interface could be grown. Other faces, endings or oxygen contents can give very different values."], "caution": "Some of these results are doubtful; see the notes after them.", "substrate": {"formula": "Sr3V2O8", "space_group": "R-3m", "lattice_lengths_A": [5.579, 5.579, 20.135], "face": "(01-12)", "cells_in_the_ending": 1, "outer_planes_before_relaxing": "SrO, O at 0.5 Å, V at 1.2 Å, SrO₂ at 1.9 Å", "on_the_relaxed_bare_face": "each element's outermost atom lies at a depth of 0.0 Å for O, 0.6 Å for Sr and 1.2 Å for V", "hse06_gap_eV": 5.23, "r2scan_rvv10_gap_without_spin_orbit_coupling_eV": 4.06, "spin_orbit_coupling_included": true, "bare_ionisation_energy_eV": 7.2, "bare_electron_affinity_eV": 1.97}, "film": {"formula": "SrTiO3", "space_group": "Pm-3m", "lattice_lengths_A": [3.902, 3.902, 3.902], "face": "(110)", "cells_in_the_ending": 1, "outer_planes_before_relaxing": "O, SrTiO at 1.4 Å, O₂ at 2.8 Å (the cut goes through a plane of O₂, and leaves it partly filled, with O)", "on_the_relaxed_bare_face": "each element's outermost atom lies at a depth of 0.0 Å for O, 1.0 Å for Ti and 1.1 Å for Sr", "note": "The lattice lengths are the unstrained crystal's, and the bare levels the strained film's.", "hse06_gap_eV": 3.34, "r2scan_rvv10_gap_without_spin_orbit_coupling_eV": 2.27, "spin_orbit_coupling_included": true, "bare_ionisation_energy_eV": 7.43, "bare_electron_affinity_eV": 4.09}, "fit": "2 cells of SrTiO₃(110) on 1 of Sr₃V₂O₈(01-12), with [1-10] along [2-1-10], in 41.5 Å² and 135 atoms; the film is strained by +1.1% and −4.6% in the plane and +1.2% along its normal", "values": {"valence_offset_eV": 0.68, "conduction_offset_eV": -1.22, "work_of_separation_J_per_m2": 1.31, "shortest_distance_across_A": 2.27, "interface_dipole_eV": 0.9, "alignment": "straddling (type I), with the lower conduction edge in SrTiO₃ and the higher valence edge in SrTiO₃"}, "standard_errors": {}, "definitions": {"valence_offset_eV": "The film's valence edge less the substrate's.", "conduction_offset_eV": "The film's conduction edge less the substrate's.", "work_of_separation_J_per_m2": "The energy to part the interface into two relaxed slabs, with the film still strained.", "shortest_distance_across_A": "The shortest distance between an atom of the substrate and one of the film.", "interface_dipole_eV": "How far joining raises the film's levels against the substrate's, from where a common vacuum level puts them."}, "search": ["the learned potential PET-MAD, with D3's dispersion, relaxed 32 placings, and has a work of separation of 1.38 J/m² for this one", "Sr₃V₂O₈ ends, before relaxing and in one cell of its face, in SrO, O at 0.5 Å, V at 1.2 Å, SrO₂ at 1.9 Å", "SrTiO₃ ends, before relaxing and in one cell of its face, in O, SrTiO at 1.4 Å, O₂ at 2.8 Å (the cut goes through a plane of O₂, and leaves it partly filled, with O)"], "other_endings": [], "bonding": "shortest distance across 2.27 Å (Ti–O, the film's atom first); contacts within 1.17 times their covalent radii and 0.7 Å of both atoms' shortest: Ti–O 2.4 per nm² at 2.27 Å, O–Sr 7.2 per nm² at 2.39–2.92 Å, Sr–O 4.8 per nm² at 2.61 Å", "structure": {"cell_A": [[5.579, 0.0, 0.0], [0.0, 7.445, 0.0], [0.0, 0.0, 56.0]], "symbols": "O Sr O V O O Sr O O V O Sr O O Sr O V O O Sr O O V O Sr O O Sr O V O O Sr O O V O Sr O O Sr O V O O Sr O O V O Sr O O Sr O V O O Sr O O V O Sr O O Sr Ti O O O Sr Ti O O O Sr Ti O O O Sr Ti O O O Sr Ti O O O Sr Ti O O O Sr Ti O O O Sr Ti O O O Sr Ti O O O Sr Ti O O O Sr Ti O O O Sr Ti O O O Sr Ti O O O Sr Ti O O", "substrate_atoms": 65, "positions_from_the_learned_potential_A": [[2.36, 3.59, 7.15], [0.08, 2.87, 7.8], [2.17, 6.24, 7.92], [2.67, 4.71, 8.38], [4.3, 1.29, 9.2], [1.39, 1.45, 9.31], [0.25, 6.61, 9.51], [1.56, 4.33, 9.67], [4.34, 4.61, 8.93], [2.87, 1.16, 10.13], [2.74, 7.09, 10.91], [0.03, 2.87, 11.15], [2.99, 2.36, 11.35], [5.51, 5.38, 11.69], [2.8, 4.88, 11.94], [0.04, 0.68, 12.17], [5.58, 6.6, 12.89], [1.4, 3.37, 13.55], [4.18, 3.37, 13.55], [2.79, 1.17, 13.71], [4.18, 6.42, 13.87], [1.4, 6.42, 13.87], [5.58, 3.19, 14.53], [5.58, 1.66, 15.27], [2.79, 4.95, 15.47], [5.58, 4.41, 15.73], [2.79, 0.02, 16.05], [5.58, 6.93, 16.31], [2.79, 2.78, 16.51], [2.79, 1.25, 17.25], [4.18, 5.46, 17.91], [1.39, 5.46, 17.91], [5.58, 3.26, 18.07], [1.39, 1.07, 18.23], [4.18, 1.07, 18.23], [2.79, 5.28, 18.89], [2.79, 3.75, 19.62], [0.0, 7.04, 19.83], [2.79, 6.5, 20.09], [0.0, 2.11, 20.4], [2.79, 1.58, 20.66], [5.58, 4.87, 20.87], [5.58, 3.34, 21.6], [1.4, 0.1, 22.26], [4.18, 0.1, 22.26], [2.79, 5.35, 22.42], [4.18, 3.16, 22.58], [1.4, 3.16, 22.58], [5.58, 7.37, 23.24], [5.52, 5.83, 23.94], [2.81, 1.65, 24.18], [5.57, 1.14, 24.46], [2.81, 4.14, 24.76], [5.57, 3.66, 24.96], [2.52, 6.88, 25.12], [2.71, 5.4, 25.92], [4.06, 1.92, 26.73], [1.34, 2.28, 26.89], [0.15, 7.36, 26.7], [1.28, 5.1, 26.8], [4.16, 5.35, 26.82], [2.7, 1.72, 27.77], [2.35, 0.13, 28.12], [5.3, 3.79, 28.26], [3.15, 2.48, 29.3], [0.68, 2.05, 48.85], [1.85, 0.19, 47.69], [4.84, 2.05, 47.85], [4.29, 0.19, 48.06], [3.01, 2.05, 46.38], [0.19, 2.05, 46.28], [4.55, 0.19, 44.92], [1.79, 2.05, 44.95], [1.62, 0.19, 44.96], [0.29, 2.05, 43.55], [3.08, 2.05, 43.55], [1.69, 0.19, 42.15], [4.47, 2.05, 42.15], [4.47, 0.19, 42.15], [3.08, 2.05, 40.75], [0.29, 2.05, 40.75], [4.47, 0.19, 39.36], [1.69, 2.05, 39.36], [1.69, 0.19, 39.36], [0.29, 2.05, 37.96], [3.08, 2.05, 37.96], [1.69, 0.19, 36.56], [4.47, 2.05, 36.56], [4.47, 0.19, 36.56], [3.08, 2.09, 35.13], [0.27, 2.09, 35.2], [4.49, 0.21, 33.84], [1.72, 2.02, 33.74], [1.61, 0.19, 33.97], [0.13, 1.96, 32.45], [2.93, 1.92, 32.3], [1.79, 0.2, 30.64], [4.6, 2.01, 30.92], [4.28, 0.15, 30.68], [0.41, 2.11, 29.82], [0.68, 5.77, 48.85], [1.85, 3.91, 47.69], [4.84, 5.77, 47.85], [4.29, 3.91, 48.06], [3.01, 5.77, 46.38], [0.19, 5.77, 46.28], [4.55, 3.91, 44.92], [1.79, 5.77, 44.95], [1.62, 3.91, 44.96], [0.29, 5.77, 43.55], [3.08, 5.77, 43.55], [1.69, 3.91, 42.15], [4.47, 5.77, 42.15], [4.47, 3.91, 42.15], [3.08, 5.77, 40.75], [0.29, 5.77, 40.75], [4.47, 3.91, 39.36], [1.69, 5.77, 39.36], [1.69, 3.91, 39.36], [0.29, 5.77, 37.96], [3.08, 5.77, 37.96], [1.69, 3.91, 36.56], [4.47, 5.77, 36.56], [4.47, 3.91, 36.56], [3.1, 5.73, 35.12], [0.29, 5.72, 35.22], [4.54, 3.89, 33.82], [1.77, 5.79, 33.75], [1.61, 3.91, 33.65], [0.17, 5.9, 32.52], [2.93, 5.88, 32.28], [1.82, 3.84, 31.06], [4.74, 5.8, 31.06], [4.32, 3.96, 31.04], [0.47, 5.61, 29.83]], "relaxed_positions_A": [[2.36, 3.59, 7.15], [0.08, 2.87, 7.8], [2.17, 6.24, 7.92], [2.67, 4.71, 8.38], [4.3, 1.29, 9.2], [1.39, 1.45, 9.31], [0.25, 6.61, 9.51], [1.56, 4.33, 9.67], [4.34, 4.61, 8.93], [2.87, 1.16, 10.13], [2.74, 7.09, 10.91], [0.03, 2.87, 11.15], [2.99, 2.36, 11.35], [5.51, 5.38, 11.69], [2.8, 4.88, 11.94], [0.04, 0.68, 12.17], [5.58, 6.6, 12.89], [1.4, 3.37, 13.55], [4.18, 3.37, 13.55], [2.79, 1.17, 13.71], [4.18, 6.42, 13.87], [1.4, 6.42, 13.87], [5.58, 3.19, 14.53], [5.58, 1.66, 15.27], [2.79, 4.95, 15.47], [5.58, 4.41, 15.73], [2.79, 0.02, 16.05], [5.58, 6.93, 16.31], [2.79, 2.78, 16.51], [2.79, 1.25, 17.25], [4.18, 5.46, 17.91], [1.39, 5.46, 17.91], [5.58, 3.26, 18.07], [1.39, 1.07, 18.23], [4.18, 1.07, 18.23], [2.79, 5.28, 18.89], [2.79, 3.75, 19.62], [0.0, 7.04, 19.83], [2.79, 6.5, 20.09], [0.0, 2.11, 20.4], [2.79, 1.58, 20.66], [5.58, 4.87, 20.87], [5.58, 3.34, 21.6], [1.4, 0.1, 22.26], [4.18, 0.1, 22.26], [2.79, 5.35, 22.42], [4.18, 3.16, 22.58], [1.4, 3.16, 22.58], [5.58, 7.37, 23.24], [5.52, 5.82, 23.92], [2.81, 1.65, 24.19], [5.57, 1.13, 24.47], [2.82, 4.13, 24.76], [5.55, 3.66, 24.97], [2.55, 6.87, 25.08], [2.7, 5.4, 25.91], [4.04, 1.93, 26.72], [1.32, 2.3, 26.88], [0.12, 7.38, 26.73], [1.25, 5.12, 26.76], [4.14, 5.35, 26.84], [2.68, 1.74, 27.76], [2.35, 0.14, 28.1], [5.3, 3.8, 28.28], [3.14, 2.5, 29.28], [0.69, 2.05, 48.86], [1.86, 0.19, 47.7], [4.85, 2.05, 47.86], [4.3, 0.19, 48.07], [3.02, 2.05, 46.38], [0.2, 2.05, 46.29], [4.56, 0.19, 44.93], [1.8, 2.05, 44.96], [1.63, 0.19, 44.97], [0.3, 2.05, 43.55], [3.09, 2.05, 43.55], [1.7, 0.19, 42.16], [4.49, 2.05, 42.16], [4.49, 0.19, 42.16], [3.09, 2.05, 40.76], [0.3, 2.05, 40.76], [4.49, 0.19, 39.36], [1.7, 2.05, 39.36], [1.7, 0.19, 39.36], [0.3, 2.05, 37.97], [3.09, 2.05, 37.97], [1.7, 0.19, 36.57], [4.49, 2.05, 36.57], [4.49, 0.19, 36.57], [3.08, 2.1, 35.13], [0.28, 2.1, 35.2], [4.49, 0.22, 33.84], [1.73, 2.02, 33.75], [1.63, 0.19, 33.96], [0.14, 1.96, 32.44], [2.94, 1.93, 32.3], [1.79, 0.2, 30.65], [4.61, 2.01, 30.94], [4.28, 0.16, 30.68], [0.41, 2.11, 29.82], [0.69, 5.78, 48.86], [1.86, 3.92, 47.7], [4.85, 5.78, 47.86], [4.3, 3.92, 48.07], [3.02, 5.78, 46.38], [0.2, 5.77, 46.29], [4.56, 3.91, 44.93], [1.8, 5.78, 44.96], [1.63, 3.91, 44.97], [0.3, 5.77, 43.55], [3.09, 5.77, 43.55], [1.7, 3.91, 42.16], [4.49, 5.77, 42.16], [4.49, 3.91, 42.16], [3.09, 5.77, 40.76], [0.3, 5.77, 40.76], [4.49, 3.91, 39.36], [1.7, 5.77, 39.36], [1.7, 3.91, 39.36], [0.3, 5.77, 37.97], [3.09, 5.77, 37.97], [1.7, 3.91, 36.57], [4.49, 5.77, 36.57], [4.49, 3.91, 36.57], [3.11, 5.73, 35.13], [0.3, 5.73, 35.22], [4.54, 3.9, 33.82], [1.78, 5.8, 33.77], [1.62, 3.91, 33.65], [0.19, 5.91, 32.51], [2.94, 5.88, 32.28], [1.82, 3.85, 31.08], [4.74, 5.81, 31.05], [4.33, 3.97, 31.03], [0.47, 5.63, 29.82]], "largest_force_eV_per_A": 0.023}, "notes_on_the_results": {"warnings": ["In the slab of SrTiO₃, the elements' potentials have shifted from the bulk's by amounts that differ by 0.25 eV, and their mean places its edges.", "SrTiO₃'s bare levels, and so the dipole, are those of its partly filled plane, and may be far from a real surface's. So may the line-up, where the crystals hardly bond."]}, "run_times": ["structure search with the learned potential PET-MAD and D3 (135 atoms): 212 s on 16 vCPUs (AMD EPYC).", "r²SCAN+rVV10 potentials and edges of a bulk crystal in our DFT code, 2 runs (5 to 13 atoms): 4 to 11 s each on 16 vCPUs (AMD EPYC).", "HSE06 band edges of a bulk crystal in our DFT code, 2 runs (5 to 13 atoms): 5 to 22 s each on 16 vCPUs (AMD EPYC, Intel Xeon).", "r²SCAN+rVV10 relaxation of a slab in our DFT code, 3 runs (65 to 135 atoms): 47 to 742 s each on 16 vCPUs (Intel Xeon).", "r²SCAN+rVV10 single point of a slab in our DFT code, 3 runs (65 to 135 atoms): 55 to 145 s each on 16 vCPUs (Intel Xeon)."]}